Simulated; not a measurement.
{"material": "Pa-3 CoS₂(100) on Pnma Ca₂GeO₄(010)", "family": "metals on semiconductors and insulators", "design": {"substrate": "Ca2GeO4", "film": "CoS2", "fit": 1}, "method": "One abrupt interface between two stoichiometric slabs in vacuum, at 0 K, with the film strained to the substrate. Indices are on the axes of each space group's standard setting. Each crystal was relaxed beforehand in r²SCAN+rVV10 in VASP. The learned potential PET-MAD ranked its faces and endings, and with D3 chose the arrangement, and but for magnetic metals and some other magnets set the film's thinning and inner displacements and each slab's far face, which DFT holds as they are. r²SCAN+rVV10 in our DFT code (PAW, 480 eV, dipole correction) relaxed up to 6 Å on each side of the interface, and the same atoms of each slab alone, for up to three pairs of endings. The values are those of the pair with the highest work of separation less the cost of its two cuts, which is the potential's less what the bare slabs gain in DFT. Band edges are those of the unstrained bulk crystals in HSE06, plus any spin–orbit shift from r²SCAN in VASP, lined up by the atoms' potentials in each slab's middle, and followed to the interface along any field there.", "check_against_measurements": {"summary": "The barriers were compared with published measurements on 249 pairs, whatever face was measured and with a pair's two barriers related by its measured gap, and were 0.45 eV off for electrons and 0.53 for holes (root mean square), with the largest misses on wide gaps. Their differences between two substrates under one metal beat predicting none, though for electrons only narrowly without the gaps of over 5 eV, but those between two metals on one substrate didn't: they were 0.44 eV off against 0.38, though 70% of those measured at 0.2 eV or more had the right sign. The works were compared with those of 62 pairs, mostly from liquid drops on ceramics or glass and then raised by 28% (the median by which the solid metals' calculated surface energies exceed their liquids' measured surface tensions), and were 0.76 J/m² too high on average, most of all on nitrides, SiC and diamond, and their differences were worse than predicting none (1.04 against 0.54 J/m²). The dipole is unchecked. Where two metals' barriers were calculated to differ by 0.65 eV or more, the measured difference was typically a third of that, so a ranking of metals is the calculation's, and may not hold in real contacts. The 25 electron barriers that were calculated at 0.6 eV or less, with 1.5 eV or more for holes, were 0.5 eV too low on average. About a fifth of the library was added after this comparison: most of its magnets, ordered alloys and semimetals, every crystal of over 24 atoms, and those with Pr, Nd or a noble gas. Eleven electron barriers with those metals, seven of them Cr's, were then 0.77 eV off, or 0.43 without Cr on BN, which was 2.2 eV too low. Three more were stopped unfinished.", "properties": {"electron barrier": {"bar": "missed, with an error in a change of substrate of 0.63 eV, against a bar of 0.40 and 1.31 for predicting no change", "least_change_taken_as_resolved": "0.65 eV"}, "hole barrier": {"bar": "missed, with an error in a change of substrate of 0.80 eV, against a bar of 0.40 and 1.71 for predicting no change", "least_change_taken_as_resolved": "0.8 eV"}}, "failed": {"a barrier's change between two metals on one substrate": "an error of 0.44 eV, against a bar of 0.40 and 0.38 for predicting no change", "work of separation": "an error in a change of 1.04 J/m², against a bar of 0.45 and 0.54 for predicting no change"}}, "known_limit": "Against measurements of liquid metals on crystals with a gap, this method's works of separation did worse than predicting no change. They are those of ideal, clean faces, and can be many times the measured ones, above all on diamond, SiC and nitrides.", "warnings": ["r²SCAN often makes a magnetic metal's moments too large, as it may CoS₂'s.", "Only those faces of Ca₂GeO₄ that have small cells were tried, so it may have one of lower energy.", "Nothing tests how far the two crystals would react in time, or whether this interface could be grown. Other faces, endings or oxygen contents can give very different values."], "caution": "Some of these results are doubtful; see the notes after them.", "substrate": {"formula": "Ca2GeO4", "space_group": "Pnma", "lattice_lengths_A": [11.354, 6.769, 5.237], "face": "(010)", "cells_in_the_ending": 1, "outer_planes_before_relaxing": "CaO₂, Ca₂Ge₂O₄ at 1.7 Å (the cut goes through a plane of Ca₂O₄, and leaves it partly filled, with CaO₂)", "on_the_relaxed_bare_face": "each element's outermost atom lies at a depth of 0.0 Å for O, 0.0 Å for Ca and 1.4 Å for Ge", "hse06_gap_eV": 5.45, "r2scan_rvv10_gap_without_spin_orbit_coupling_eV": 4.23, "spin_orbit_coupling_included": true, "bare_ionisation_energy_eV": 6.72, "bare_electron_affinity_eV": 1.27}, "film": {"formula": "CoS2", "space_group": "Pa-3", "lattice_lengths_A": [5.504, 5.504, 5.504], "face": "(100)", "cells_in_the_ending": 1, "outer_planes_before_relaxing": "S₂, Co₂ at 0.6 Å, S₂ at 1.2 Å, S₂ at 2.8 Å", "on_the_relaxed_bare_face": "each element's outermost atom lies at a depth of 0.0 Å for S and 0.7 Å for Co", "note": "The lattice lengths are the unstrained crystal's, and the bare levels the strained film's.", "bare_work_function_eV": 4.76}, "fit": "2 cells of CoS₂(100) on 1 of Ca₂GeO₄(010), with [010] along [001], in 59.5 Å² and 144 atoms; the film is strained by +3.1% and −4.9% in the plane and +0.9% along its normal", "values": {"electron_barrier_eV": 2.53, "hole_barrier_eV": 2.92, "work_of_separation_J_per_m2": 0.63, "shortest_distance_across_A": 2.14, "interface_dipole_eV": 0.96}, "standard_errors": {}, "definitions": {"electron_barrier_eV": "The substrate's conduction edge less the Fermi level.", "hole_barrier_eV": "The Fermi level less the substrate's valence edge.", "work_of_separation_J_per_m2": "The energy to part the interface into two relaxed slabs, with the film still strained.", "shortest_distance_across_A": "The shortest distance between an atom of the substrate and one of the film.", "interface_dipole_eV": "How far joining raises the film's levels against the substrate's, from where a common vacuum level puts them."}, "search": ["the learned potential PET-MAD, with D3's dispersion, relaxed 32 placings, and has a work of separation of 0.62 J/m² for this one", "Ca₂GeO₄ ends, before relaxing and in one cell of its face, in CaO₂, Ca₂Ge₂O₄ at 1.7 Å (the cut goes through a plane of Ca₂O₄, and leaves it partly filled, with CaO₂)", "CoS₂ ends, before relaxing and in one cell of its face, in S₂, Co₂ at 0.6 Å, S₂ at 1.2 Å, S₂ at 2.8 Å", "the potential has no spin, and was given Ni in place of Co", "in the search, magnetic CoS₂ kept its bulk's structure throughout"], "other_endings": [], "bonding": "shortest distance across 2.14 Å (Co–O, the film's atom first); contacts within 1.17 times their covalent radii and 0.7 Å of both atoms' shortest: Co–O 1.7 per nm² at 2.14 Å, S–Ca 5.0 per nm² at 2.85–3.06 Å, Co–Ca 1.7 per nm² at 2.87 Å", "magnetism": ["bulk CoS₂ is ferromagnetic, with 1.0 µB on Co and 1.0 µB for each formula unit, which came lowest from 6 collinear starts in VASP's r²SCAN before it was relaxed, by 59 meV for each magnetic atom; longer and non-collinear orders weren't tried, and the real crystal's may differ", "in our DFT code's spheres, which differ from VASP's, its magnetic atoms nearest the interface have 0.8 to 1.2 µB on Co, against 1.0 µB on Co at the bare face; inside the slab they have 1.0 µB on Co", "with spins started as in the bulk, the joined cell has 20.0 µB, and its parts 20.0"], "moments_of_the_structures_atoms_bohr_magnetons": [0.0, -0.0, 0.0, 0.0, -0.0, 0.0, 0.0, -0.0, -0.0, 0.0, -0.0, -0.0, 0.0, -0.0, -0.0, 0.0, 0.0, -0.0, -0.0, 0.0, -0.0, 0.0, 0.0, -0.0, -0.0, -0.0, -0.0, 0.0, 0.0, -0.0, 0.0, 0.0, 0.0, -0.0, -0.0, 0.0, -0.0, -0.0, -0.0, -0.0, 0.0, 0.0, -0.0, 0.0, 0.0, 0.0, 0.0, 0.0, 0.0, -0.0, 0.0, 0.0, 0.0, 0.0, 0.0, 0.0, 0.0, 0.0, 0.0, 0.0, 0.0, 0.0, 0.0, 0.0, -0.0, 0.0, 0.0, 0.0, 0.0, -0.0, 0.0, 0.0, 0.0, 0.0, 0.0, 0.0, 0.0, -0.0, 0.0, -0.0, 0.0, 0.03, 0.0, 0.01, -0.04, -0.04, 1.09, 1.09, -0.03, -0.03, 0.01, 0.02, 0.95, 0.93, -0.01, -0.01, -0.01, -0.01, 0.99, 1.02, -0.01, -0.0, -0.01, -0.02, 1.05, 0.97, -0.03, 0.02, -0.02, -0.03, 0.98, 0.75, -0.04, -0.02, -0.04, -0.04, 1.08, 1.09, -0.03, -0.03, 0.01, 0.02, 0.94, 0.96, -0.01, -0.01, -0.01, -0.01, 0.95, 0.99, -0.0, -0.0, -0.01, -0.01, 0.99, 0.99, -0.0, 0.02, -0.02, -0.01, 1.12, 1.19, 0.01, -0.02], "structure": {"cell_A": [[5.237, 0.0, 0.0], [0.0, 11.354, 0.0], [0.0, 0.0, 48.0]], "symbols": "Ca O O Ca Ca Ge Ge O O O O O O Ca Ca O O Ca Ca Ge Ge O O O O O O Ca Ca O O Ca Ca Ge Ge O O O O O O Ca Ca O O Ca Ca Ge Ge O O O O O O Ca Ca O O Ca Ca Ge Ge O O O O O O Ca Ca O O Ca Ca Ge Ge O O O O O O Ca S S Co Co S S S S Co Co S S S S Co Co S S S S Co Co S S S S Co Co S S S S Co Co S S S S Co Co S S S S Co Co S S S S Co Co S S S S Co Co S S", "substrate_atoms": 84, "positions_from_the_learned_potential_A": [[4.99, 0.56, 7.19], [4.71, 2.89, 7.6], [3.81, 9.83, 7.14], [2.7, 2.63, 8.96], [5.11, 8.16, 8.57], [5.04, 4.38, 8.56], [2.89, 10.29, 8.55], [3.56, 0.56, 8.82], [4.4, 6.03, 8.35], [1.52, 4.49, 8.72], [1.13, 10.41, 8.44], [3.62, 9.38, 9.89], [4.14, 3.94, 10.08], [2.71, 5.81, 10.05], [5.2, 11.23, 10.35], [1.4, 1.78, 10.6], [1.08, 7.64, 10.52], [2.65, 8.81, 11.98], [5.23, 3.23, 11.95], [0.38, 6.78, 11.91], [2.24, 1.06, 11.97], [1.51, 10.79, 11.98], [1.18, 5.2, 11.89], [3.87, 6.77, 11.92], [3.98, 1.03, 11.95], [1.13, 7.54, 13.34], [1.49, 1.86, 13.34], [0.0, 0.0, 13.64], [2.62, 5.68, 13.64], [4.11, 3.81, 13.93], [3.75, 9.49, 13.93], [2.58, 2.51, 15.33], [0.04, 8.18, 15.33], [4.88, 4.58, 15.33], [2.98, 10.26, 15.33], [3.73, 0.53, 15.33], [4.13, 6.2, 15.33], [1.39, 4.62, 15.33], [1.23, 10.3, 15.33], [3.75, 9.49, 16.73], [4.11, 3.81, 16.73], [2.62, 5.68, 17.02], [0.0, 0.0, 17.02], [1.49, 1.86, 17.31], [1.13, 7.54, 17.31], [2.66, 8.85, 18.71], [5.2, 3.17, 18.71], [0.36, 6.77, 18.71], [2.26, 1.09, 18.71], [1.51, 10.83, 18.71], [1.11, 5.15, 18.71], [3.85, 6.73, 18.71], [4.0, 1.05, 18.71], [1.13, 7.54, 20.11], [1.49, 1.86, 20.11], [0.0, 0.0, 20.4], [2.62, 5.68, 20.4], [4.11, 3.81, 20.7], [3.75, 9.49, 20.7], [2.57, 2.46, 22.17], [0.03, 8.22, 22.03], [4.88, 4.58, 22.08], [2.99, 10.27, 22.1], [3.76, 0.51, 22.12], [4.15, 6.21, 22.06], [1.38, 4.6, 22.07], [1.24, 10.3, 22.12], [3.77, 9.45, 23.47], [4.09, 3.86, 23.48], [2.61, 5.68, 23.68], [5.21, 11.33, 23.97], [1.43, 1.85, 24.13], [1.14, 7.55, 23.97], [2.57, 8.89, 25.31], [0.0, 3.08, 25.38], [0.35, 6.79, 25.35], [2.23, 1.14, 25.61], [1.64, 10.84, 25.51], [1.09, 5.17, 25.37], [3.85, 6.74, 25.39], [3.95, 1.22, 25.4], [1.19, 7.56, 26.71], [1.51, 2.11, 26.92], [2.56, 5.79, 26.98], [1.45, 3.8, 40.86], [2.92, 0.96, 40.86], [3.5, 10.1, 40.25], [0.88, 1.59, 40.25], [0.3, 10.72, 39.64], [4.07, 2.21, 39.64], [1.45, 2.21, 38.08], [2.92, 10.72, 38.08], [3.5, 1.59, 37.47], [0.88, 10.1, 37.47], [0.3, 0.96, 36.86], [4.07, 3.8, 36.86], [1.45, 3.8, 35.3], [2.92, 0.96, 35.3], [3.5, 10.1, 34.69], [0.88, 1.59, 34.69], [0.3, 10.72, 34.08], [4.07, 2.21, 34.08], [1.45, 2.21, 32.52], [2.92, 10.72, 32.52], [3.5, 1.59, 31.91], [0.88, 10.1, 31.91], [0.3, 0.96, 31.3], [4.07, 3.8, 31.3], [1.45, 3.8, 29.74], [2.92, 0.96, 29.74], [3.5, 10.1, 29.13], [0.88, 1.59, 29.13], [0.3, 10.72, 28.52], [4.07, 2.21, 28.52], [1.45, 9.48, 40.86], [2.92, 6.64, 40.86], [3.5, 4.42, 40.25], [0.88, 7.26, 40.25], [0.3, 5.05, 39.64], [4.07, 7.89, 39.64], [1.45, 7.89, 38.08], [2.92, 5.05, 38.08], [3.5, 7.26, 37.47], [0.88, 4.42, 37.47], [0.3, 6.64, 36.86], [4.07, 9.48, 36.86], [1.45, 9.48, 35.3], [2.92, 6.64, 35.3], [3.5, 4.42, 34.69], [0.88, 7.26, 34.69], [0.3, 5.05, 34.08], [4.07, 7.89, 34.08], [1.45, 7.89, 32.52], [2.92, 5.05, 32.52], [3.5, 7.26, 31.91], [0.88, 4.42, 31.91], [0.3, 6.64, 31.3], [4.07, 9.48, 31.3], [1.45, 9.48, 29.74], [2.92, 6.64, 29.74], [3.5, 4.42, 29.13], [0.88, 7.26, 29.13], [0.3, 5.05, 28.52], [4.07, 7.89, 28.52]], "relaxed_positions_A": [[4.99, 0.56, 7.19], [4.71, 2.89, 7.6], [3.81, 9.83, 7.14], [2.7, 2.63, 8.96], [5.11, 8.16, 8.57], [5.04, 4.38, 8.56], [2.89, 10.29, 8.55], [3.56, 0.56, 8.82], [4.4, 6.03, 8.35], [1.52, 4.49, 8.72], [1.13, 10.41, 8.44], [3.62, 9.38, 9.89], [4.14, 3.94, 10.08], [2.71, 5.81, 10.05], [5.2, 11.23, 10.35], [1.4, 1.78, 10.6], [1.08, 7.64, 10.52], [2.65, 8.81, 11.98], [5.23, 3.23, 11.95], [0.38, 6.78, 11.91], [2.24, 1.06, 11.97], [1.51, 10.79, 11.98], [1.18, 5.2, 11.89], [3.87, 6.77, 11.92], [3.98, 1.03, 11.95], [1.13, 7.54, 13.34], [1.49, 1.86, 13.34], [0.0, 0.0, 13.64], [2.62, 5.68, 13.64], [4.11, 3.81, 13.93], [3.75, 9.49, 13.93], [2.58, 2.51, 15.33], [0.04, 8.18, 15.33], [4.88, 4.58, 15.33], [2.98, 10.26, 15.33], [3.73, 0.53, 15.33], [4.13, 6.2, 15.33], [1.39, 4.62, 15.33], [1.23, 10.3, 15.33], [3.75, 9.49, 16.73], [4.11, 3.81, 16.73], [2.62, 5.68, 17.02], [0.0, 0.0, 17.02], [1.49, 1.86, 17.31], [1.13, 7.54, 17.31], [2.66, 8.85, 18.71], [5.2, 3.17, 18.71], [0.36, 6.77, 18.71], [2.26, 1.09, 18.71], [1.51, 10.83, 18.71], [1.11, 5.15, 18.71], [3.85, 6.73, 18.71], [4.0, 1.05, 18.71], [1.13, 7.54, 20.11], [1.49, 1.86, 20.11], [0.0, 0.0, 20.4], [2.62, 5.68, 20.4], [4.11, 3.81, 20.7], [3.75, 9.49, 20.7], [2.57, 2.45, 22.16], [0.04, 8.21, 22.04], [4.88, 4.59, 22.08], [2.99, 10.27, 22.11], [3.76, 0.51, 22.13], [4.14, 6.22, 22.07], [1.38, 4.61, 22.09], [1.25, 10.31, 22.13], [3.76, 9.44, 23.48], [4.09, 3.85, 23.49], [2.62, 5.68, 23.7], [5.21, 11.32, 23.98], [1.43, 1.85, 24.17], [1.13, 7.56, 24.03], [2.6, 8.87, 25.34], [-0.01, 3.08, 25.38], [0.37, 6.77, 25.4], [2.22, 1.12, 25.62], [1.65, 10.82, 25.52], [1.12, 5.15, 25.4], [3.86, 6.7, 25.43], [3.94, 1.21, 25.42], [1.2, 7.54, 26.78], [1.49, 2.06, 26.96], [2.56, 5.77, 27.03], [1.45, 3.81, 40.83], [2.92, 0.97, 40.83], [3.49, 10.11, 40.22], [0.88, 1.59, 40.22], [0.3, 10.73, 39.61], [4.07, 2.22, 39.61], [1.45, 2.22, 38.05], [2.92, 10.73, 38.05], [3.49, 1.59, 37.44], [0.88, 10.11, 37.44], [0.3, 0.97, 36.83], [4.07, 3.81, 36.83], [1.45, 3.81, 35.27], [2.92, 0.97, 35.27], [3.49, 10.11, 34.66], [0.88, 1.59, 34.66], [0.3, 10.73, 34.06], [4.07, 2.22, 34.06], [1.47, 2.19, 32.46], [2.91, 10.74, 32.49], [3.5, 1.57, 31.87], [0.88, 10.11, 31.88], [0.31, 0.97, 31.21], [4.1, 3.78, 31.35], [1.47, 3.76, 29.63], [2.94, 0.94, 29.55], [3.51, 10.13, 29.18], [0.92, 1.58, 28.96], [0.26, 10.78, 28.4], [4.13, 2.29, 28.47], [1.45, 9.49, 40.83], [2.92, 6.65, 40.83], [3.49, 4.43, 40.22], [0.88, 7.27, 40.22], [0.3, 5.05, 39.61], [4.07, 7.89, 39.61], [1.45, 7.89, 38.05], [2.92, 5.05, 38.05], [3.49, 7.27, 37.44], [0.88, 4.43, 37.44], [0.3, 6.65, 36.83], [4.07, 9.49, 36.83], [1.45, 9.49, 35.27], [2.92, 6.65, 35.27], [3.49, 4.43, 34.66], [0.88, 7.27, 34.66], [0.3, 5.05, 34.06], [4.07, 7.89, 34.06], [1.45, 7.89, 32.5], [2.9, 5.04, 32.53], [3.48, 7.26, 31.91], [0.89, 4.4, 31.91], [0.28, 6.65, 31.29], [4.09, 9.49, 31.31], [1.43, 9.52, 29.6], [2.87, 6.71, 29.7], [3.55, 4.29, 29.28], [0.82, 7.29, 29.09], [0.23, 5.08, 28.53], [4.03, 8.0, 28.51]], "largest_force_eV_per_A": 0.061}, "notes_on_the_results": {"warnings": ["Ca₂GeO₄'s bare levels, and so the dipole, are those of its partly filled plane, and may be far from a real surface's. So may the line-up, where the crystals hardly bond."]}, "run_times": ["structure search with the learned potential PET-MAD and D3 (144 atoms): 245 s on 16 vCPUs (AMD EPYC).", "r²SCAN+rVV10 potentials and edges of a bulk crystal in our DFT code (28 atoms): 8 s on 16 vCPUs (AMD EPYC).", "HSE06 band edges of a bulk crystal in our DFT code (28 atoms): 22 s on 60 vCPUs (AMD EPYC).", "r²SCAN+rVV10 relaxation of a slab in our DFT code, 3 runs (60 to 144 atoms): 79 to 1,556 s each on 16 vCPUs (AMD EPYC, Intel Xeon).", "r²SCAN+rVV10 single point of a slab in our DFT code (144 atoms): 535 s on 60 vCPUs (Intel Xeon).", "r²SCAN+rVV10 single point of a slab in our DFT code, 2 runs (60 to 84 atoms): 107 to 196 s each on 16 vCPUs (AMD EPYC, Intel Xeon)."]}